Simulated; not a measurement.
{"series": "Wet etching by H₂O₂ with NH₃, as an oxidant, with 3 further water molecules: Si–Si bonds of a centre with OH in cages cut from silicon", "what_changes": "the site", "about": "These values are gathered from the members' own records, and the series may have further members that aren't given here. A pair of members is compared in the methods that have both. The methods disagree on it if two put it in opposite orders, each by more than any stated margin, and it's otherwise too close to tell if one is within that margin. Signs are counted likewise. A percentage is null where the mean size is within the margin. Agreement between methods doesn't show that they're right.", "quantities": [{"quantity": "the free-energy barrier at 25 °C, in kJ/mol, as the largest rise from the separate reactants, their complex or an intermediate", "methods_and_checks": ["Each cluster is a free molecule, whose name gives the bond that breaks after a dash, or as atoms 1 and 2 of its SMILES, and one step's rate isn't a film's etch rate. The functionals' values are def2-TZVPD single points by PySCF 2.15.1, in SMD water unless another continuum is named, on B3LYP-D4's structures, which a learned potential proposed, and with B3LYP-D4's vibrations. Any CCSD(T) is Psi4 1.11's DLPNO, with MP2's correction to the basis limit and ωB97M-V's solvation. The separate reactants are the cluster alone, and the etchant with its waters, each at 1 mol/L but for water, which is pure. Every method's barrier is along the path whose top is the lowest found by ωB97M-V, though it may start from a minimum beside that path, and every method's highest free energy is on that same path, which needn't be the lowest by the other methods. These calculations missed their check against measurements. ωB97M-V's barriers are 13 kJ/mol (17%) off on average for molecules in water, and order 49 of 53 clearly different pairs rightly, but its differences are about as far off as the measured ones are large. Against films' etch rates it's 27 kJ/mol (30%) off for Si, Ge and their compounds, and 44 (54%) too low for metals' oxides. It orders only 24 of 35 clear pairs of films rightly, and wrongly makes nitride faster than silica in dilute HF, and Ge slower than Si in H₂O₂.", "In our oxidations by peroxides, ωB97M-V is on average 14 kJ/mol (about 12% of the barrier) above CCSD(T) at 100 highest saddles whose O–O is over 1.7 Å, by up to 49, but on average level with it at 292 shorter ones. So a barrier with a long O–O is probably too high, and its choice between two mechanisms with unlike O–O lengths is unreliable.", "The products' complex is the lowest oxidised form that was found, which may lie further steps beyond the last saddle.", "The etchant's parts start together, and the cost of bringing them together from a dilute bath is left out."], "members": [{"member": "Si(OH)–Si at a corner of a ten-atom cage cut from silicon and capped with H, as on a (111) face", "note": "Oxidation in several steps. Its zero leaves out the coming together of NH₃ and H₂O₂ from a dilute bath, whose free energy is +3 kJ/mol by ωB97M-V at 1 mol/L, from three waters round each. Its record lists a doubt.", "ωB97M-V": 59.3, "LC-ωPBE-D3(BJ)": 80.9, "ωB97M-V in C-PCM": 62.9}, {"member": "Si(OH)₂–Si on an edge of a ten-atom cage cut from silicon and capped with H, as on a (100) face", "note": "Oxidation in several steps. Its zero leaves out the coming together of NH₃ and H₂O₂ from a dilute bath, whose free energy is +3 kJ/mol by ωB97M-V at 1 mol/L, from three waters round each.", "ωB97M-V": 45.5, "PBE0-D3(BJ)": 45.7, "r²SCAN-D4": 36.4, "LC-ωPBE-D3(BJ)": 65.8, "ωB97M-V in C-PCM": 53.9}]}, {"quantity": "the path's highest free energy above the separate reactants at 25 °C, in kJ/mol", "methods_and_checks": ["Each cluster is a free molecule, whose name gives the bond that breaks after a dash, or as atoms 1 and 2 of its SMILES, and one step's rate isn't a film's etch rate. The functionals' values are def2-TZVPD single points by PySCF 2.15.1, in SMD water unless another continuum is named, on B3LYP-D4's structures, which a learned potential proposed, and with B3LYP-D4's vibrations. Any CCSD(T) is Psi4 1.11's DLPNO, with MP2's correction to the basis limit and ωB97M-V's solvation. The separate reactants are the cluster alone, and the etchant with its waters, each at 1 mol/L but for water, which is pure. Every method's barrier is along the path whose top is the lowest found by ωB97M-V, though it may start from a minimum beside that path, and every method's highest free energy is on that same path, which needn't be the lowest by the other methods. These calculations missed their check against measurements. ωB97M-V's barriers are 13 kJ/mol (17%) off on average for molecules in water, and order 49 of 53 clearly different pairs rightly, but its differences are about as far off as the measured ones are large. Against films' etch rates it's 27 kJ/mol (30%) off for Si, Ge and their compounds, and 44 (54%) too low for metals' oxides. It orders only 24 of 35 clear pairs of films rightly, and wrongly makes nitride faster than silica in dilute HF, and Ge slower than Si in H₂O₂.", "In our oxidations by peroxides, ωB97M-V is on average 14 kJ/mol (about 12% of the barrier) above CCSD(T) at 100 highest saddles whose O–O is over 1.7 Å, by up to 49, but on average level with it at 292 shorter ones. So a barrier with a long O–O is probably too high, and its choice between two mechanisms with unlike O–O lengths is unreliable.", "The products' complex is the lowest oxidised form that was found, which may lie further steps beyond the last saddle.", "The etchant's parts start together, and the cost of bringing them together from a dilute bath is left out."], "members": [{"member": "Si(OH)–Si at a corner of a ten-atom cage cut from silicon and capped with H, as on a (111) face", "ωB97M-V": 59.3, "LC-ωPBE-D3(BJ)": 80.9, "ωB97M-V in C-PCM": 62.9}, {"member": "Si(OH)₂–Si on an edge of a ten-atom cage cut from silicon and capped with H, as on a (100) face", "ωB97M-V": 45.5, "PBE0-D3(BJ)": 45.7, "r²SCAN-D4": 36.4, "LC-ωPBE-D3(BJ)": 65.8, "ωB97M-V in C-PCM": 53.9}]}]}